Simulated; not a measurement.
{"formula": "Sc4NSe3", "space_group": "Cmmm", "property": "orbital make-up of the electronic states", "method": {"name": "r²SCAN, with Löwdin's projections of the states", "program": "our DFT code", "known_error": "In our tests on 61 crystals, our DFT code and VASP agreed within 0.05 eV on a centre and 1 point on a share nine times in ten, but another choice of orbitals often changes a share by 10 to 60% of itself, and typically moves a centre by 0.1 eV, or by 0.3 for an early metal's d and 0.7 for a metal's p."}, "notes": ["Our DFT code projects the states on free atoms' orbitals, made orthogonal by Löwdin's method, and our own script averages over energy, so counts and shares are approximate.", "A shell's centre is the mean energy of the middle 80% of its filled states, over all its element's atoms, and its marks are the means around their 10% and 90% points. Its count includes its share of the bonds, so a formally empty shell has one too.", "What a shell has below the lowest energy that is counted, as in the 2s bands of N, O and F, is left out, so its count can be short.", "Energies are from the Fermi level, and states are counted down to −12 eV. A shell may have gaps between its marks, so its centre is a mean and needn't be a level. Weight in a distant band can pull a mark far out, and the centre too.", "Densities of states are of both spins, and are converged to about 5%, except beside narrow peaks and in dips. Those at the Fermi level are averaged over about 0.1 eV, so beside a steep edge they take in its tail.", "The rest of the states lies in shells that aren't named, such as most elements' outer s, or in no orbital, as between the atoms. Most metals' empty p shells aren't projected on, so their neighbours' counts and shares take in part of that weight.", "The d shell of Sc is wide enough to take in part of the neighbours' states, so its weight in the filled states and at the Fermi level can be too high.", "These states are calculated without spin–orbit coupling, which would split Se 4p."], "values": {"filled_shells": {"Sc 3d": {"electrons_per_atom": 1.7, "centre_eV": -3.08, "lower_mark_eV": -6.0, "upper_mark_eV": -0.3}, "N 2p": {"electrons_per_atom": 4.3, "centre_eV": -4.37, "lower_mark_eV": -5.4, "upper_mark_eV": -3.8}, "Se 4p": {"electrons_per_atom": 4.7, "centre_eV": -4.79, "lower_mark_eV": -6.5, "upper_mark_eV": -2.9}}, "states_at_the_fermi_level_per_eV_per_atom": 0.43, "mean_states_per_eV_per_atom_in_ranges_from_the_fermi_level": {"−1.5 to 0 eV": 0.25, "−0.3 to 0 eV": 0.32, "0 to 0.3 eV": 0.43, "0 to 1.5 eV": 0.71}, "shares_at_the_fermi_level_percent": {"Sc 3d": 88, "Se 4p": 6, "N 2p": 1, "the rest": 5}, "states_at_the_fermi_level_per_eV_per_atom_of_its_element": {"Sc 3d": 0.75, "N 2p": 0.041, "Se 4p": 0.072}}, "structure": {"cell": {"a": 7.545, "b": 10.549, "c": 3.631}, "sites": [["Sc", "4g", 0.2964, 0, 0], ["Sc", "4j", 0, 0.2873, 0.5], ["N", "2c", 0.5, 0, 0.5], ["Se", "2d", 0, 0, 0.5], ["Se", "4e", 0.25, 0.25, 0]], "relaxed_in": "r²SCAN", "starting_structure": "a guess, made by putting other elements into a known structure and scaling its cell"}, "ground_state": {"method": "r²SCAN", "program": "our DFT code", "energy_above_hull_meV_per_atom": 119, "magnetic_order": "none"}, "notes_on_the_results": {"notes": ["Within 1.5 eV of the Fermi level the density of states, per eV and atom and averaged over about 0.1 eV, is highest (1.13) at the upper end of that range. Within 1.5 eV of the Fermi level it is lowest (0.043) at the lower end of that range."]}, "run_times": {"this_property": ["Our DFT code, r²SCAN single point with density of states (8 atoms, 360 k-points, 2,178-point k-mesh for the density of states): 21 s on 16 vCPUs (AMD EPYC)."]}}